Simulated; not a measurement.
{"material": "F-43m CdSe(110) on P-3m1 MgCl₂(0001)", "family": "junctions of semiconductors and insulators", "design": {"substrate": "MgCl2", "film": "CdSe F-43m", "fit": 1}, "method": "One abrupt interface between two stoichiometric slabs in vacuum, at 0 K, with the film strained to the substrate. Indices are on the axes of each space group's standard setting. Each crystal was relaxed beforehand in r²SCAN+rVV10 in VASP. The learned potential PET-MAD ranked its faces and endings, and with D3 chose the arrangement, and but for magnetic metals and some other magnets set the film's thinning and inner displacements and each slab's far face, which DFT holds as they are. r²SCAN+rVV10 in our DFT code (PAW, 480 eV, dipole correction) relaxed up to 6 Å on each side of the interface, and the same atoms of each slab alone, for up to three pairs of endings. The values are those of the pair with the highest work of separation less the cost of its two cuts, which is the potential's less what the bare slabs gain in DFT. Band edges are those of the unstrained bulk crystals in HSE06, plus any spin–orbit shift from r²SCAN in VASP, lined up by the atoms' potentials in each slab's middle, and followed to the interface along any field there.", "check_against_measurements": {"summary": "The valence offsets were compared with published measurements on 103 pairs, whatever face was measured, and the conduction offsets on 40, many of them derived from measured gaps. They were 0.91 and 0.93 eV off (root mean square). Half of the valence offsets were within 0.38 eV, but 19 missed by over 1 eV, and the worst by 3.9 eV. Sorted afterwards, those with a face that is said to be made neutral by a partly filled plane, or with a warning of a field, did no better than predicting no change, and those with a gap of over 6 eV were about 1.2 eV off. The work and the dipole are unchecked. About a fifth of the library was added after this comparison: most of its magnets, ordered alloys and semimetals, every crystal of over 24 atoms, and those with Pr, Nd or a noble gas.", "properties": {"valence offset": {"bar": "missed, with a mean error in a change of 0.92 eV, against a bar of 0.35 and 1.76 for predicting no change", "least_change_taken_as_resolved": "0.95 eV"}, "conduction offset": {"bar": "missed, with a mean error in a change of 0.70 eV, against a bar of 0.35 and 1.42 for predicting no change", "least_change_taken_as_resolved": "0.95 eV"}}}, "known_limit": "Our DFT code often warns that a k-mesh, which is shifted off Γ, lacks the crystal's symmetry. For 107 bulk crystals with that warning, the HSE06 gaps were within 0.1 eV of VASP's. Its effect on the slabs is untested.", "warnings": ["Nothing tests how far the two crystals would react in time, or whether this interface could be grown. Other faces, endings or oxygen contents can give very different values."], "substrate": {"formula": "MgCl2", "space_group": "P-3m1", "lattice_lengths_A": [3.615, 3.615, 5.845], "face": "(0001)", "cells_in_the_ending": 1, "outer_planes_before_relaxing": "Cl, Mg at 1.4 Å, Cl at 2.7 Å", "on_the_relaxed_bare_face": "each element's outermost atom lies at a depth of 0.0 Å for Cl and 1.4 Å for Mg", "hse06_gap_eV": 7.0, "r2scan_rvv10_gap_without_spin_orbit_coupling_eV": 6.38, "spin_orbit_coupling_included": false, "bare_ionisation_energy_eV": 8.91, "bare_electron_affinity_eV": 1.91}, "film": {"formula": "CdSe", "space_group": "F-43m", "lattice_lengths_A": [6.111, 6.111, 6.111], "face": "(110)", "cells_in_the_ending": 1, "outer_planes_before_relaxing": "CdSe, CdSe at 2.2 Å", "on_the_relaxed_bare_face": "each element's outermost atom lies at a depth of 0.0 Å for Se and 0.7 Å for Cd", "note": "The lattice lengths are the unstrained crystal's, and the bare levels the strained film's.", "hse06_gap_eV": 1.39, "r2scan_rvv10_gap_without_spin_orbit_coupling_eV": 1.01, "spin_orbit_coupling_included": true, "bare_ionisation_energy_eV": 6.17, "bare_electron_affinity_eV": 4.78}, "fit": "5 cells of CdSe(110) on 12 of MgCl₂(0001), with [1-1-1] along [11-20], in 135.8 Å² and 254 atoms; the film is strained by +2.5% and +0.4% in the plane and −1.3% along its normal", "values": {"valence_offset_eV": 2.85, "conduction_offset_eV": -2.76, "work_of_separation_J_per_m2": 0.14, "shortest_distance_across_A": 3.46, "interface_dipole_eV": 0.11, "alignment": "straddling (type I), with the lower conduction edge in CdSe and the higher valence edge in CdSe"}, "standard_errors": {}, "definitions": {"valence_offset_eV": "The film's valence edge less the substrate's.", "conduction_offset_eV": "The film's conduction edge less the substrate's.", "work_of_separation_J_per_m2": "The energy to part the interface into two relaxed slabs, with the film still strained.", "shortest_distance_across_A": "The shortest distance between an atom of the substrate and one of the film.", "interface_dipole_eV": "How far joining raises the film's levels against the substrate's, from where a common vacuum level puts them."}, "search": ["the learned potential PET-MAD, with D3's dispersion, relaxed 32 placings, and has a work of separation of 0.17 J/m² for this one", "MgCl₂ ends, before relaxing and in one cell of its face, in Cl, Mg at 1.4 Å, Cl at 2.7 Å", "CdSe ends, before relaxing and in one cell of its face, in CdSe, CdSe at 2.2 Å"], "other_endings": [], "bonding": "shortest distance across 3.46 Å (Se–Cl, the film's atom first); contacts within 1.17 times their covalent radii and 0.7 Å of both atoms' shortest: none", "structure": {"cell_A": [[-10.844, 0.0, 0.0], [3.615, -12.522, 0.0], [0.0, 0.0, 60.48]], "symbols": "Cl Mg Cl Cl Mg Cl Cl Mg Cl Cl Mg Cl Cl Mg Cl Cl Mg Cl Cl Mg Cl Cl Mg Cl Cl Mg Cl Cl Mg Cl Cl Mg Cl Cl Mg Cl Cl Mg Cl Cl Mg Cl Cl Mg Cl Cl Mg Cl Cl Mg Cl Cl Mg Cl Cl Mg Cl Cl Mg Cl Cl Mg Cl Cl Mg Cl Cl Mg Cl Cl Mg Cl Cl Mg Cl Cl Mg Cl Cl Mg Cl Cl Mg Cl Cl Mg Cl Cl Mg Cl Cl Mg Cl Cl Mg Cl Cl Mg Cl Cl Mg Cl Cl Mg Cl Cl Mg Cl Cl Mg Cl Cl Mg Cl Cl Mg Cl Cl Mg Cl Cl Mg Cl Cl Mg Cl Cl Mg Cl Cl Mg Cl Cl Mg Cl Cl Mg Cl Cl Mg Cl Cl Mg Cl Cd Se Cd Se Cd Se Cd Se Cd Se Cd Se Cd Se Cd Se Cd Se Cd Se Cd Se Cd Se Cd Se Cd Se Cd Se Cd Se Cd Se Cd Se Cd Se Cd Se Cd Se Cd Se Cd Se Cd Se Cd Se Cd Se Cd Se Cd Se Cd Se Cd Se Cd Se Cd Se Cd Se Cd Se Cd Se Cd Se Cd Se Cd Se Cd Se Cd Se Cd Se Cd Se Cd Se Cd Se Cd Se Cd Se Cd Se Cd Se Cd Se Cd Se Cd Se Cd Se Cd Se Cd Se Cd Se", "substrate_atoms": 144, "positions_from_the_learned_potential_A": [[-3.62, -8.35, 7.71], [-5.43, -9.4, 9.09], [-5.43, -7.31, 10.45], [-3.61, -8.35, 13.55], [-5.42, -9.39, 14.91], [-5.42, -7.3, 16.28], [-3.61, -8.35, 19.39], [-5.42, -9.39, 20.76], [-5.42, -7.3, 22.12], [-3.59, -8.35, 25.16], [-5.42, -9.39, 26.52], [-5.39, -7.32, 27.88], [-5.43, -5.22, 7.71], [-7.24, -6.27, 9.09], [-7.23, -4.18, 10.45], [-5.42, -5.22, 13.55], [-7.23, -6.26, 14.91], [-7.23, -4.17, 16.28], [-5.42, -5.22, 19.39], [-7.23, -6.26, 20.76], [-7.23, -4.17, 22.12], [-5.43, -5.22, 25.17], [-7.22, -6.26, 26.56], [-7.21, -4.17, 27.96], [-7.23, -2.09, 7.71], [-9.04, -3.14, 9.09], [-9.04, -1.05, 10.45], [-7.23, -2.09, 13.55], [-9.04, -3.13, 14.91], [-9.04, -1.04, 16.28], [-7.23, -2.09, 19.39], [-9.04, -3.13, 20.76], [-9.04, -1.04, 22.12], [-7.23, -2.1, 25.18], [-9.03, -3.13, 26.59], [-8.99, -1.02, 27.91], [-0.0, -8.35, 7.71], [-1.81, -9.4, 9.09], [-1.81, -7.31, 10.45], [0.0, -8.35, 13.55], [-1.81, -9.39, 14.91], [-1.81, -7.3, 16.28], [0.0, -8.35, 19.39], [-1.81, -9.39, 20.76], [-1.81, -7.3, 22.12], [0.03, -8.34, 25.24], [-1.8, -9.39, 26.55], [-1.82, -7.31, 27.96], [-1.81, -5.22, 7.71], [-3.62, -6.27, 9.09], [-3.62, -4.18, 10.45], [-1.81, -5.22, 13.55], [-3.61, -6.26, 14.91], [-3.61, -4.17, 16.28], [-1.81, -5.22, 19.39], [-3.61, -6.26, 20.76], [-3.61, -4.17, 22.12], [-1.78, -5.22, 25.22], [-3.61, -6.27, 26.52], [-3.64, -4.19, 27.9], [-3.62, -2.09, 7.71], [-5.43, -3.14, 9.09], [-5.43, -1.05, 10.45], [-3.61, -2.09, 13.55], [-5.42, -3.13, 14.91], [-5.42, -1.04, 16.28], [-3.61, -2.09, 19.39], [-5.42, -3.13, 20.76], [-5.42, -1.04, 22.12], [-3.58, -2.08, 25.21], [-5.42, -3.13, 26.52], [-5.42, -1.06, 27.93], [-1.81, -11.48, 7.71], [-7.24, -0.0, 9.09], [-3.62, -10.44, 10.45], [-1.81, -11.48, 13.55], [-7.23, -0.0, 14.91], [-3.61, -10.43, 16.28], [-1.81, -11.48, 19.39], [-7.23, -0.0, 20.76], [-3.61, -10.43, 22.12], [-1.79, -11.48, 25.19], [-3.6, -12.52, 26.53], [-3.62, -10.42, 27.9], [-7.23, -8.35, 7.71], [1.8, -9.4, 9.09], [1.8, -7.31, 10.45], [-7.23, -8.35, 13.55], [1.81, -9.39, 14.91], [1.81, -7.3, 16.28], [-7.23, -8.35, 19.39], [1.81, -9.39, 20.76], [1.81, -7.3, 22.12], [-7.26, -8.36, 25.21], [1.81, -9.4, 26.62], [1.83, -7.29, 27.97], [-9.04, -5.22, 7.71], [-0.01, -6.27, 9.09], [-0.0, -4.18, 10.45], [-9.04, -5.22, 13.55], [0.0, -6.26, 14.91], [0.0, -4.17, 16.28], [-9.04, -5.22, 19.39], [0.0, -6.26, 20.76], [0.0, -4.17, 22.12], [-9.04, -5.21, 25.23], [0.01, -6.25, 26.6], [0.01, -4.18, 27.99], [-0.0, -2.09, 7.71], [-1.81, -3.14, 9.09], [-1.81, -1.05, 10.45], [0.0, -2.09, 13.55], [-1.81, -3.13, 14.91], [-1.81, -1.04, 16.28], [0.0, -2.09, 19.39], [-1.81, -3.13, 20.76], [-1.81, -1.04, 22.12], [-0.0, -2.09, 25.24], [-1.8, -3.14, 26.6], [-1.8, -1.05, 27.99], [1.8, -11.48, 7.71], [-3.62, -0.0, 9.09], [-0.0, -10.44, 10.45], [1.81, -11.48, 13.55], [-3.61, -0.0, 14.91], [0.0, -10.43, 16.28], [1.81, -11.48, 19.39], [-3.61, -0.0, 20.76], [0.0, -10.43, 22.12], [1.82, -11.48, 25.24], [-3.61, -0.01, 26.58], [-0.02, -10.45, 27.96], [-5.43, -11.48, 7.71], [-0.01, -0.0, 9.09], [-7.23, -10.44, 10.45], [-5.42, -11.48, 13.55], [0.0, 0.0, 14.91], [-7.23, -10.43, 16.28], [-5.42, -11.48, 19.39], [0.0, 0.0, 20.76], [-7.23, -10.43, 22.12], [-5.43, -11.48, 25.18], [-7.22, -12.51, 26.59], [-7.2, -10.43, 27.98], [-5.13, -4.34, 52.06], [-2.65, -4.06, 52.77], [-1.8, -5.23, 50.58], [-2.74, -7.71, 50.44], [-5.4, -3.98, 48.3], [-2.73, -3.97, 48.38], [-1.81, -5.21, 46.22], [-2.76, -7.69, 46.22], [-5.43, -3.95, 44.09], [-2.76, -3.94, 44.09], [-1.81, -5.21, 41.96], [-2.76, -7.69, 41.96], [-5.43, -3.95, 39.83], [-2.76, -3.94, 39.83], [-1.81, -5.21, 37.69], [-2.76, -7.69, 37.69], [-5.41, -3.98, 35.6], [-2.74, -3.96, 35.56], [-1.81, -5.23, 33.37], [-2.75, -7.72, 33.46], [-5.14, -4.29, 31.81], [-2.64, -4.06, 31.2], [-1.51, -9.34, 52.06], [0.97, -9.07, 52.77], [1.82, -10.24, 50.58], [-2.74, -0.2, 50.44], [-1.79, -8.99, 48.3], [0.88, -8.98, 48.38], [1.8, -10.21, 46.22], [-2.76, -0.18, 46.22], [-1.81, -8.96, 44.09], [0.86, -8.95, 44.09], [1.8, -10.21, 41.96], [-2.76, -0.18, 41.96], [-1.81, -8.96, 39.83], [0.86, -8.95, 39.83], [1.8, -10.21, 37.69], [-2.76, -0.18, 37.69], [-1.8, -8.99, 35.59], [0.88, -8.98, 35.54], [1.81, -10.22, 33.33], [-2.75, -0.19, 33.47], [-1.53, -9.32, 31.79], [0.96, -9.03, 31.17], [-1.51, -1.83, 52.06], [-9.88, -1.55, 52.77], [-9.03, -2.72, 50.58], [0.87, -5.21, 50.44], [-1.79, -1.48, 48.3], [-9.96, -1.47, 48.38], [-9.04, -2.7, 46.22], [0.86, -5.19, 46.22], [-1.81, -1.45, 44.09], [-9.99, -1.43, 44.09], [-9.04, -2.7, 41.96], [0.86, -5.19, 41.96], [-1.81, -1.45, 39.83], [-9.99, -1.43, 39.83], [-9.04, -2.7, 37.69], [0.86, -5.19, 37.69], [-1.8, -1.47, 35.59], [-9.97, -1.45, 35.56], [-9.03, -2.72, 33.37], [0.86, -5.2, 33.5], [-1.53, -1.81, 31.82], [-9.89, -1.57, 31.2], [-8.74, -6.84, 52.06], [-6.26, -6.56, 52.77], [-5.41, -7.73, 50.58], [-6.36, -10.22, 50.44], [1.83, -6.49, 48.3], [-6.35, -6.47, 48.38], [-5.43, -7.71, 46.22], [-6.37, -10.2, 46.22], [1.8, -6.46, 44.09], [-6.37, -6.44, 44.09], [-5.43, -7.71, 41.96], [-6.37, -10.2, 41.96], [1.8, -6.46, 39.83], [-6.37, -6.44, 39.83], [-5.43, -7.71, 37.69], [-6.37, -10.2, 37.69], [1.83, -6.5, 35.61], [-6.35, -6.48, 35.54], [-5.43, -7.72, 33.32], [-6.36, -10.22, 33.45], [-8.79, -6.79, 31.82], [-6.3, -6.52, 31.18], [-5.13, -11.85, 52.06], [-2.65, -11.57, 52.77], [-5.41, -0.22, 50.58], [-6.36, -2.7, 50.44], [-5.4, -11.5, 48.3], [-2.73, -11.48, 48.38], [-5.43, -0.2, 46.22], [-6.37, -2.68, 46.22], [-5.43, -11.47, 44.09], [-2.76, -11.45, 44.09], [-5.43, -0.2, 41.96], [-6.37, -2.68, 41.96], [-5.43, -11.47, 39.83], [-2.76, -11.45, 39.83], [-5.43, -0.2, 37.69], [-6.37, -2.68, 37.69], [-5.41, -11.48, 35.59], [-2.74, -11.48, 35.54], [-5.42, -0.2, 33.33], [-6.36, -2.69, 33.47], [-5.15, -11.84, 31.78], [-2.65, -11.56, 31.16]], "relaxed_positions_A": [[-3.62, -8.35, 7.71], [-5.43, -9.4, 9.09], [-5.43, -7.31, 10.45], [-3.61, -8.35, 13.55], [-5.42, -9.39, 14.91], [-5.42, -7.3, 16.28], [-3.61, -8.35, 19.39], [-5.42, -9.39, 20.76], [-5.42, -7.3, 22.12], [-3.59, -8.35, 25.16], [-5.42, -9.39, 26.52], [-5.39, -7.32, 27.88], [-5.43, -5.22, 7.71], [-7.24, -6.27, 9.09], [-7.23, -4.18, 10.45], [-5.42, -5.22, 13.55], [-7.23, -6.26, 14.91], [-7.23, -4.17, 16.28], [-5.42, -5.22, 19.39], [-7.23, -6.26, 20.76], [-7.23, -4.17, 22.12], [-5.43, -5.22, 25.16], [-7.22, -6.26, 26.57], [-7.21, -4.17, 27.95], [-7.23, -2.09, 7.71], [-9.04, -3.14, 9.09], [-9.04, -1.05, 10.45], [-7.23, -2.09, 13.55], [-9.04, -3.13, 14.91], [-9.04, -1.04, 16.28], [-7.23, -2.09, 19.39], [-9.04, -3.13, 20.76], [-9.04, -1.04, 22.12], [-7.23, -2.1, 25.17], [-9.03, -3.13, 26.59], [-8.99, -1.02, 27.9], [-0.0, -8.35, 7.71], [-1.81, -9.4, 9.09], [-1.81, -7.31, 10.45], [0.0, -8.35, 13.55], [-1.81, -9.39, 14.91], [-1.81, -7.3, 16.28], [0.0, -8.35, 19.39], [-1.81, -9.39, 20.76], [-1.81, -7.3, 22.12], [0.02, -8.34, 25.23], [-1.8, -9.39, 26.56], [-1.81, -7.31, 27.96], [-1.81, -5.22, 7.71], [-3.62, -6.27, 9.09], [-3.62, -4.18, 10.45], [-1.81, -5.22, 13.55], [-3.61, -6.26, 14.91], [-3.61, -4.17, 16.28], [-1.81, -5.22, 19.39], [-3.61, -6.26, 20.76], [-3.61, -4.17, 22.12], [-1.78, -5.22, 25.21], [-3.61, -6.27, 26.52], [-3.64, -4.19, 27.89], [-3.62, -2.09, 7.71], [-5.43, -3.14, 9.09], [-5.43, -1.05, 10.45], [-3.61, -2.09, 13.55], [-5.42, -3.13, 14.91], [-5.42, -1.04, 16.28], [-3.61, -2.09, 19.39], [-5.42, -3.13, 20.76], [-5.42, -1.04, 22.12], [-3.58, -2.08, 25.2], [-5.42, -3.13, 26.53], [-5.42, -1.06, 27.92], [-1.81, -11.48, 7.71], [-7.24, -0.0, 9.09], [-3.62, -10.44, 10.45], [-1.81, -11.48, 13.55], [-7.23, 0.0, 14.91], [-3.61, -10.43, 16.28], [-1.81, -11.48, 19.39], [-7.23, 0.0, 20.76], [-3.61, -10.43, 22.12], [-1.79, -11.48, 25.18], [-3.6, -12.52, 26.53], [-3.62, -10.42, 27.89], [-7.23, -8.35, 7.71], [1.8, -9.4, 9.09], [1.8, -7.31, 10.45], [-7.23, -8.35, 13.55], [1.81, -9.39, 14.91], [1.81, -7.3, 16.28], [-7.23, -8.35, 19.39], [1.81, -9.39, 20.76], [1.81, -7.3, 22.12], [-7.25, -8.36, 25.2], [1.81, -9.4, 26.63], [1.83, -7.29, 27.97], [-9.04, -5.22, 7.71], [-0.01, -6.27, 9.09], [-0.0, -4.18, 10.45], [-9.04, -5.22, 13.55], [0.0, -6.26, 14.91], [0.0, -4.17, 16.28], [-9.04, -5.22, 19.39], [0.0, -6.26, 20.76], [0.0, -4.17, 22.12], [-9.04, -5.21, 25.22], [0.01, -6.26, 26.61], [0.01, -4.17, 27.98], [-0.0, -2.09, 7.71], [-1.81, -3.14, 9.09], [-1.81, -1.05, 10.45], [0.0, -2.09, 13.55], [-1.81, -3.13, 14.91], [-1.81, -1.04, 16.28], [0.0, -2.09, 19.39], [-1.81, -3.13, 20.76], [-1.81, -1.04, 22.12], [-0.0, -2.09, 25.23], [-1.8, -3.14, 26.6], [-1.8, -1.05, 27.99], [1.8, -11.48, 7.71], [-3.62, -0.0, 9.09], [-0.0, -10.44, 10.45], [1.81, -11.48, 13.55], [-3.61, 0.0, 14.91], [0.0, -10.43, 16.28], [1.81, -11.48, 19.39], [-3.61, 0.0, 20.76], [0.0, -10.43, 22.12], [1.82, -11.48, 25.24], [-3.61, -0.01, 26.59], [-0.02, -10.45, 27.95], [-5.43, -11.48, 7.71], [-0.01, -0.0, 9.09], [-7.23, -10.44, 10.45], [-5.42, -11.48, 13.55], [0.0, 0.0, 14.91], [-7.23, -10.43, 16.28], [-5.42, -11.48, 19.39], [0.0, 0.0, 20.76], [-7.23, -10.43, 22.12], [-5.43, -11.48, 25.17], [-7.22, -12.52, 26.59], [-7.2, -10.43, 27.97], [-5.13, -4.34, 52.07], [-2.65, -4.06, 52.78], [-1.8, -5.23, 50.59], [-2.74, -7.72, 50.45], [-5.4, -3.99, 48.31], [-2.73, -3.98, 48.39], [-1.81, -5.21, 46.23], [-2.75, -7.7, 46.23], [-5.43, -3.96, 44.1], [-2.75, -3.94, 44.1], [-1.81, -5.21, 41.97], [-2.75, -7.7, 41.97], [-5.43, -3.96, 39.84], [-2.75, -3.94, 39.84], [-1.81, -5.21, 37.71], [-2.75, -7.7, 37.71], [-5.41, -3.98, 35.61], [-2.74, -3.96, 35.56], [-1.81, -5.23, 33.39], [-2.75, -7.71, 33.47], [-5.14, -4.3, 31.83], [-2.64, -4.06, 31.2], [-1.51, -9.35, 52.07], [0.97, -9.07, 52.78], [1.82, -10.24, 50.59], [-2.74, -0.21, 50.45], [-1.79, -9.0, 48.31], [0.88, -8.99, 48.39], [1.8, -10.22, 46.23], [-2.75, -0.19, 46.23], [-1.81, -8.97, 44.1], [0.86, -8.95, 44.1], [1.8, -10.22, 41.97], [-2.75, -0.19, 41.97], [-1.81, -8.97, 39.84], [0.86, -8.95, 39.84], [1.8, -10.22, 37.71], [-2.75, -0.19, 37.71], [-1.79, -8.99, 35.61], [0.88, -8.98, 35.55], [1.81, -10.22, 33.35], [-2.75, -0.18, 33.48], [-1.53, -9.32, 31.82], [0.96, -9.04, 31.17], [-1.51, -1.84, 52.07], [-9.88, -1.56, 52.78], [-9.02, -2.73, 50.59], [0.88, -5.21, 50.45], [-1.79, -1.49, 48.31], [-9.96, -1.47, 48.39], [-9.04, -2.71, 46.23], [0.86, -5.19, 46.23], [-1.81, -1.46, 44.1], [-9.98, -1.44, 44.1], [-9.04, -2.71, 41.97], [0.86, -5.19, 41.97], [-1.81, -1.46, 39.84], [-9.98, -1.44, 39.84], [-9.04, -2.71, 37.71], [0.86, -5.19, 37.71], [-1.79, -1.47, 35.61], [-9.97, -1.45, 35.56], [-9.03, -2.72, 33.39], [0.86, -5.2, 33.51], [-1.54, -1.81, 31.84], [-9.9, -1.56, 31.2], [-8.74, -6.85, 52.07], [-6.26, -6.57, 52.78], [-5.41, -7.74, 50.59], [-6.35, -10.22, 50.45], [1.83, -6.49, 48.31], [-6.35, -6.48, 48.39], [-5.43, -7.72, 46.23], [-6.37, -10.2, 46.23], [1.8, -6.46, 44.1], [-6.37, -6.45, 44.1], [-5.43, -7.72, 41.97], [-6.37, -10.2, 41.97], [1.8, -6.46, 39.84], [-6.37, -6.45, 39.84], [-5.43, -7.72, 37.71], [-6.37, -10.2, 37.71], [1.83, -6.5, 35.62], [-6.34, -6.48, 35.55], [-5.43, -7.72, 33.35], [-6.36, -10.21, 33.46], [-8.79, -6.79, 31.84], [-6.3, -6.52, 31.18], [-5.13, -11.85, 52.07], [-2.65, -11.58, 52.78], [-5.41, -0.22, 50.59], [-6.35, -2.71, 50.45], [-5.4, -11.5, 48.31], [-2.73, -11.49, 48.39], [-5.43, -0.2, 46.23], [-6.37, -2.69, 46.23], [-5.43, -11.47, 44.1], [-2.75, -11.46, 44.1], [-5.43, -0.2, 41.97], [-6.37, -2.69, 41.97], [-5.43, -11.47, 39.84], [-2.75, -11.46, 39.84], [-5.43, -0.2, 37.71], [-6.37, -2.69, 37.71], [-5.41, -11.48, 35.61], [-2.74, -11.48, 35.55], [-5.42, -0.2, 33.36], [-6.36, -2.69, 33.48], [-5.14, -11.84, 31.81], [-2.65, -11.57, 31.16]], "largest_force_eV_per_A": 0.02}, "run_times": ["structure search with the learned potential PET-MAD and D3 (254 atoms): 210 s on 16 vCPUs (Intel Xeon).", "r²SCAN+rVV10 potentials and edges of a bulk crystal in our DFT code, 2 runs (2 to 3 atoms): 4 to 6 s each on 16 vCPUs (AMD EPYC, Intel Xeon).", "HSE06 band edges of a bulk crystal in our DFT code, 2 runs (2 to 3 atoms): 5 to 11 s each on 16 vCPUs (AMD EPYC, Intel Xeon).", "r²SCAN+rVV10 relaxation of a slab in our DFT code, 3 runs (110 to 254 atoms): 85 to 792 s each on 16 vCPUs (Intel Xeon).", "r²SCAN+rVV10 single point of a slab in our DFT code, 3 runs (110 to 254 atoms): 74 to 413 s each on 16 vCPUs (Intel Xeon)."]}